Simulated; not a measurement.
{"series": "Adsorption of SiMe3(NMe2) on bare HfO₂", "what_changes": "its form and face", "about": "These values are gathered from the members' own records, and the series may have further members that aren't given here. A pair of members is compared in the methods that have both. The methods disagree on it if two put it in opposite orders, each by more than any stated margin, and it's otherwise too close to tell if one is within that margin. Signs are counted likewise. A percentage is null where the mean size is within the margin. Agreement between methods doesn't show that they're right.", "quantities": [{"quantity": "adsorption energy, in eV", "methods_and_checks": ["Plane-wave PAW DFT, with one adsorbate in a periodic slab's cell. A learned potential proposed the poses, r²SCAN+rVV10 relaxed the best, and the other functionals took its lowest structure, which they relaxed again on metals and left as it was elsewhere, so another form may be lower in them. Each value is for the lowest structure found in which the adsorbate stays whole, counted from the clean slab and the free adsorbate, and is negative for binding. A member that reacted in every start, or in effect in its lowest structure, is missing. Reactions weren't searched for and no barrier was calculated, so a member with no remark on a lower product may be only metastable too. Members can also differ in their cell, as each one's coverage shows, and unlike surfaces in their slab's thickness and in how fully they're ended."], "members": [{"member": "bare monoclinic HfO₂(-111)", "note": "0.8 per nm²; N bonded to the surface's Hf at 2.51 Å; its class is unchecked against measurements", "r²SCAN+rVV10": -1.42, "rev-vdW-DF2": -1.16, "RPBE-D3": -1.19, "HSE06-D3": -1.51, "ωB97M-V": -1.52}, {"member": "bare monoclinic HfO₂(001)", "note": "0.9 per nm²; N bonded to the surface's Hf at 2.39 Å, with 1 Hf–O bond of the slab opened; counted from a metastable form of the clean slab; its class is unchecked against measurements", "r²SCAN+rVV10": -1.88, "rev-vdW-DF2": -1.47, "RPBE-D3": -1.46, "HSE06-D3": -2.02, "ωB97M-V": -1.93}, {"member": "bare amorphous HfO₂", "note": "0.8 per nm²; N bonded to the surface's Hf at 2.37 Å; its class is unchecked against measurements", "r²SCAN+rVV10": -1.8, "rev-vdW-DF2": -1.54, "RPBE-D3": -1.56, "HSE06-D3": -1.94, "ωB97M-V": -1.91}], "agreement": {"margin": 0.05, "all methods": {"on_each_member's_sign": {"agree": 3, "disagree": 0}, "on_each_pair's_order": {"agree": 2, "disagree": 1}}, "rev-vdW-DF2 against r²SCAN+rVV10": {"on_each_member's_sign": {"agree": 3, "disagree": 0}, "on_each_pair's_order": {"agree": 2, "disagree": 1}, "mean_difference": 0.31, "mean_absolute_difference_as_percent_of_the_mean_size": 18.2, "mean_absolute_difference_in_changes_between_members_as_percent_of_their_mean_size": 32.6}, "RPBE-D3 against r²SCAN+rVV10": {"on_each_member's_sign": {"agree": 3, "disagree": 0}, "on_each_pair's_order": {"agree": 2, "disagree": 1}, "mean_difference": 0.297, "mean_absolute_difference_as_percent_of_the_mean_size": 17.5, "mean_absolute_difference_in_changes_between_members_as_percent_of_their_mean_size": 41.3}, "HSE06-D3 against r²SCAN+rVV10": {"on_each_member's_sign": {"agree": 3, "disagree": 0}, "on_each_pair's_order": {"agree": 3, "disagree": 0}, "mean_difference": -0.123, "mean_absolute_difference_as_percent_of_the_mean_size": 7.3, "mean_absolute_difference_in_changes_between_members_as_percent_of_their_mean_size": 10.9}, "ωB97M-V against r²SCAN+rVV10": {"on_each_member's_sign": {"agree": 3, "disagree": 0}, "on_each_pair's_order": {"agree": 2, "disagree": 0, "too_close_to_tell": 1}, "mean_difference": -0.0867, "mean_absolute_difference_as_percent_of_the_mean_size": 5.1, "mean_absolute_difference_in_changes_between_members_as_percent_of_their_mean_size": 13.0}}}]}